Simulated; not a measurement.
{"material": "amorphous Si₆₇La₂₅Ta₈ oxide", "family": "silicate, aluminate and oxynitride glasses", "design": {"Al": 0, "Mg": 0, "Sr": 0, "La": 25, "Y": 0, "Sc": 0, "Ta": 8, "Ti": 0, "nitrogen": 0}, "nominal_atomic_percent": {"Si": 22.98, "La": 8.58, "Ta": 2.74, "O": 65.69}, "method": "One small cell of this glass, which a learned potential quenched from the melt. r²SCAN in the DFT code relaxed the atoms without spin, in a cell whose volume the potential had set, and HSE06 was run on the result. A gap lies between a cell's highest filled and lowest empty levels at Γ, so tail and defect states count. The formation energy is from the elements' crystals and O₂ and N₂ molecules, with no correction. The quench is many orders of magnitude faster than any real melt's, and the glass has no hydrogen or pores, so a deposited film may be denser or lighter. This composition may crystallise or unmix when it is really melted.", "check_against_measurements": "None of these values has been checked against measurements.", "atoms_in_the_cell": {"La": 8, "O": 53, "Si": 18, "Ta": 2}, "shows_crystalline_order": false, "formation_energy_ev_per_atom": -3.16, "r2scan_gap_ev": 4.494, "hse06_gap_ev": 5.703, "relaxation": {"converged": true, "steps": 13, "energy_change_ev": -0.165, "largest_force_left_ev_per_angstrom": 0.055}, "structure_from_the_learned_potential": {"cubic_cell_side_angstrom": 10.71, "positions_angstrom": {"La": [[3.135, 10.217, 3.104], [0.046, 2.841, 6.099], [9.974, 4.528, 1.562], [7.563, 3.853, 8.204], [2.042, 5.386, 8.351], [6.754, 7.755, 8.469], [0.945, 6.4, 4.498], [7.262, 0.524, 3.534]], "O": [[3.741, 3.97, 8.924], [9.046, 8.36, 2.318], [2.59, 1.683, 3.074], [0.073, 7.159, 8.197], [2.26, 7.693, 9.411], [10.047, 0.49, 7.209], [8.445, 3.695, 6.017], [1.191, 8.725, 3.502], [5.44, 1.987, 8.607], [6.6, 7.625, 3.108], [4.521, 7.759, 4.699], [6.222, 10.484, 9.896], [7.6, 0.962, 7.811], [8.375, 9.172, 7.777], [1.334, 3.955, 3.884], [3.513, 1.072, 6.875], [4.274, 6.313, 2.652], [4.892, 7.247, 7.316], [5.482, 10.215, 7.444], [6.539, 5.718, 9.621], [8.403, 6.094, 7.651], [9.716, 3.05, 8.497], [9.916, 7.217, 5.627], [0.366, 6.523, 2.144], [0.743, 4.229, 10.084], [6.659, 3.056, 4.142], [0.112, 5.111, 6.734], [6.968, 8.521, 0.639], [7.864, 6.184, 1.257], [10.305, 2.218, 0.471], [2.572, 6.675, 6.213], [4.011, 3.598, 4.197], [2.28, 3.442, 6.832], [2.393, 8.587, 1.197], [8.346, 0.646, 1.529], [0.912, 9.685, 8.635], [4.876, 0.062, 4.787], [8.12, 10.492, 5.436], [5.231, 10.268, 1.792], [8.047, 3.97, 0.076], [9.626, 0.178, 9.869], [0.978, 1.598, 9.019], [3.462, 6.182, 0.252], [9.114, 2.108, 4.119], [3.079, 4.066, 1.851], [0.144, 10.434, 1.47], [10.664, 8.111, 10.632], [4.585, 8.578, 10.455], [5.881, 5.492, 4.577], [8.828, 4.653, 3.507], [5.362, 3.651, 6.405], [3.322, 9.243, 6.312], [5.592, 4.686, 1.127]], "Si": [[7.664, 7.688, 1.868], [4.096, 5.24, 1.432], [3.189, 7.792, 0.06], [4.341, 10.518, 6.281], [6.173, 0.57, 8.488], [5.718, 9.573, 0.443], [9.727, 0.658, 0.742], [0.07, 2.832, 9.687], [2.685, 3.273, 3.259], [0.699, 8.219, 9.23], [6.96, 5.115, 0.331], [5.366, 6.783, 3.749], [8.292, 3.461, 4.425], [3.834, 7.676, 6.208], [9.839, 6.425, 7.009], [5.441, 3.949, 4.799], [8.513, 10.532, 6.969], [0.025, 0.303, 8.695]], "Ta": [[3.966, 2.855, 7.49], [0.255, 8.467, 1.854]]}}, "structure_relaxed_by_dft": {"cubic_cell_side_angstrom": 10.71, "positions_angstrom": {"La": [[3.16, 10.205, 3.11], [0.12, 2.84, 6.069], [9.913, 4.353, 1.77], [7.619, 3.777, 8.244], [2.021, 5.357, 8.388], [6.838, 7.702, 8.446], [0.945, 6.44, 4.523], [7.267, 0.63, 3.444]], "O": [[3.752, 3.935, 8.959], [9.023, 8.355, 2.307], [2.567, 1.676, 3.077], [0.074, 7.095, 8.237], [2.26, 7.677, 9.405], [10.08, 0.522, 7.193], [8.539, 3.498, 5.998], [1.194, 8.71, 3.49], [5.474, 1.986, 8.591], [6.564, 7.588, 3.055], [4.5, 7.849, 4.669], [6.211, 10.454, 9.88], [7.646, 0.958, 7.877], [8.378, 9.164, 7.622], [1.305, 3.919, 3.882], [3.465, 1.071, 6.947], [4.199, 6.332, 2.679], [4.991, 7.289, 7.256], [5.521, 10.249, 7.391], [6.575, 5.619, 9.606], [8.416, 6.035, 7.624], [9.749, 3.047, 8.538], [9.96, 7.283, 5.69], [0.304, 6.501, 2.171], [0.792, 4.185, 10.129], [6.648, 3.157, 4.173], [0.131, 5.102, 6.711], [6.961, 8.494, 0.617], [7.876, 6.166, 1.227], [10.295, 2.161, 0.483], [2.631, 6.666, 6.228], [3.984, 3.599, 4.219], [2.311, 3.478, 6.839], [2.353, 8.526, 1.214], [8.292, 0.578, 1.437], [0.911, 9.651, 8.567], [4.793, 0.119, 4.802], [8.166, 0.05, 5.396], [5.235, 10.248, 1.776], [8.004, 3.869, 0.196], [9.651, 0.122, 9.843], [1.002, 1.571, 9.035], [3.471, 6.172, 0.248], [9.07, 2.36, 3.666], [3.063, 4.072, 1.864], [0.087, 10.382, 1.504], [10.666, 8.135, 10.624], [4.558, 8.565, 10.461], [5.797, 5.551, 4.617], [8.801, 4.916, 3.697], [5.348, 3.707, 6.432], [3.324, 9.245, 6.357], [5.586, 4.735, 1.183]], "Si": [[7.661, 7.657, 1.846], [4.077, 5.256, 1.454], [3.171, 7.776, 0.062], [4.304, 10.547, 6.313], [6.191, 0.557, 8.479], [5.711, 9.545, 0.426], [9.71, 0.591, 0.719], [0.106, 2.802, 9.731], [2.67, 3.264, 3.263], [0.697, 8.205, 9.224], [6.962, 5.074, 0.355], [5.32, 6.82, 3.745], [8.282, 3.572, 4.396], [3.862, 7.699, 6.211], [9.856, 6.411, 7.012], [5.401, 4.0, 4.822], [8.533, 10.59, 6.932], [0.049, 0.285, 8.676]], "Ta": [[3.97, 2.868, 7.511], [0.262, 8.406, 1.864]]}}, "run_times": ["a learned potential's quench at 7 K/ps in LAMMPS, 4 melts to a run, 4 runs (397 to 402 atoms): 3,836 to 3,899 s each on 4 vCPUs (AMD EPYC).", "a learned potential's quench of 6 small cells in LAMMPS (76 atoms): 138 s on 4 vCPUs (AMD EPYC).", "r²SCAN relaxation, 6 runs (76 to 82 atoms): 37 to 124 s each on 16 vCPUs (AMD EPYC, Intel Xeon).", "r²SCAN single point, 6 runs (76 to 82 atoms): 6 to 10 s each on 16 vCPUs (AMD EPYC, Intel Xeon).", "HSE06 single point, 6 runs (76 to 82 atoms): 13 to 24 s each on 16 vCPUs (AMD EPYC, Intel Xeon)."]}